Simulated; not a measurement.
{"material": "I4/m Ba₂CaWO₆(001) on P-4m2 AlInP₂(100) [zincblende (110)]", "family": "junctions of semiconductors and insulators", "design": {"substrate": "AlInP2", "film": "Ba2CaWO6", "fit": 1}, "method": "One abrupt interface between two stoichiometric slabs in vacuum, at 0 K, with the film strained to the substrate. Indices are on the axes of each space group's standard setting. Each crystal was relaxed beforehand in r²SCAN+rVV10 in VASP. The learned potential PET-MAD ranked its faces and endings, and with D3 chose the arrangement, and but for magnetic metals and some other magnets set the film's thinning and inner displacements and each slab's far face, which DFT holds as they are. r²SCAN+rVV10 in our DFT code (PAW, 480 eV, dipole correction) relaxed up to 6 Å on each side of the interface, and the same atoms of each slab alone, for up to three pairs of endings. The values are those of the pair with the highest work of separation less the cost of its two cuts, which is the potential's less what the bare slabs gain in DFT. Band edges are those of the unstrained bulk crystals in HSE06, plus any spin–orbit shift from r²SCAN in VASP, lined up by the atoms' potentials in each slab's middle, and followed to the interface along any field there.", "check_against_measurements": {"summary": "The valence offsets were compared with published measurements on 103 pairs, whatever face was measured, and the conduction offsets on 40, many of them derived from measured gaps. They were 0.91 and 0.93 eV off (root mean square). Half of the valence offsets were within 0.38 eV, but 19 missed by over 1 eV, and the worst by 3.9 eV. Sorted afterwards, those with a face that is said to be made neutral by a partly filled plane, or with a warning of a field, did no better than predicting no change, and those with a gap of over 6 eV were about 1.2 eV off. The work and the dipole are unchecked. About a fifth of the library was added after this comparison: most of its magnets, ordered alloys and semimetals, every crystal of over 24 atoms, and those with Pr, Nd or a noble gas.", "properties": {"valence offset": {"bar": "missed, with a mean error in a change of 0.92 eV, against a bar of 0.35 and 1.76 for predicting no change", "least_change_taken_as_resolved": "0.95 eV"}, "conduction offset": {"bar": "missed, with a mean error in a change of 0.70 eV, against a bar of 0.35 and 1.42 for predicting no change", "least_change_taken_as_resolved": "0.95 eV"}}}, "known_limit": "Our DFT code often warns that a k-mesh, which is shifted off Γ, lacks the crystal's symmetry. For 107 bulk crystals with that warning, the HSE06 gaps were within 0.1 eV of VASP's. Its effect on the slabs is untested.", "warnings": ["Under this face, AlInP₂'s ordered cell has planes with unlike shares of In and Al, where a random alloy's are alike. So its bare levels and the values belong to this ordering and ending, and needn't be the alloy's.", "AlInP₂ is a small ordered cell, which stands for a crystal whose mixed atoms are usually disordered. Its gap and band edges may differ from a random one's by a few tenths of an eV.", "Nothing tests how far the two crystals would react in time, or whether this interface could be grown. Other faces, endings or oxygen contents can give very different values."], "caution": "Some of these results are doubtful; see the notes after them.", "substrate": {"formula": "AlInP2", "space_group": "P-4m2", "lattice_lengths_A": [4.0, 4.0, 5.688], "face": "(100)", "cells_in_the_ending": 1, "outer_planes_before_relaxing": "AlP, InP at 2.0 Å", "on_the_relaxed_bare_face": "each element's outermost atom lies at a depth of 0.0 Å for P, 0.7 Å for Al and 2.1 Å for In", "hse06_gap_eV": 2.19, "r2scan_rvv10_gap_without_spin_orbit_coupling_eV": 1.84, "spin_orbit_coupling_included": true, "bare_ionisation_energy_eV": 5.95, "bare_electron_affinity_eV": 3.76}, "film": {"formula": "Ba2CaWO6", "space_group": "I4/m", "lattice_lengths_A": [5.925, 5.925, 8.382], "face": "(001)", "cells_in_the_ending": 1, "outer_planes_before_relaxing": "Ba₂O, O at 0.3 Å, CaWO₄ at 2.3 Å", "on_the_relaxed_bare_face": "each element's outermost atom lies at a depth of 0.0 Å for O, 0.3 Å for Ba, 2.2 Å for Ca and 2.3 Å for W", "note": "The lattice lengths are the unstrained crystal's, and the bare levels the strained film's.", "hse06_gap_eV": 4.25, "r2scan_rvv10_gap_without_spin_orbit_coupling_eV": 3.27, "spin_orbit_coupling_included": true, "bare_ionisation_energy_eV": 5.13, "bare_electron_affinity_eV": 0.89}, "fit": "2 cells of Ba₂CaWO₆(001) on 3 of AlInP₂(100), with [100] along [001], in 68.2 Å² and 160 atoms; the film is strained by +1.3% and −4.0% in the plane and +1.0% along its normal", "values": {"valence_offset_eV": -2.5, "conduction_offset_eV": -0.44, "work_of_separation_J_per_m2": 1.25, "shortest_distance_across_A": 1.78, "interface_dipole_eV": -3.31, "alignment": "staggered (type II), with the lower conduction edge in Ba₂CaWO₆ and the higher valence edge in AlInP₂"}, "standard_errors": {}, "definitions": {"valence_offset_eV": "The film's valence edge less the substrate's.", "conduction_offset_eV": "The film's conduction edge less the substrate's.", "work_of_separation_J_per_m2": "The energy to part the interface into two relaxed slabs, with the film still strained.", "shortest_distance_across_A": "The shortest distance between an atom of the substrate and one of the film.", "interface_dipole_eV": "How far joining raises the film's levels against the substrate's, from where a common vacuum level puts them."}, "search": ["the learned potential PET-MAD, with D3's dispersion, relaxed 32 placings of 4 pairs of endings, and has a work of separation of 1.29 J/m² for this one", "AlInP₂ ends, before relaxing and in one cell of its face, in AlP, InP at 2.0 Å", "Ba₂CaWO₆ ends, before relaxing and in one cell of its face, in Ba₂O, O at 0.3 Å, CaWO₄ at 2.3 Å", "AlInP₂'s indices are on its ordered cell's axes, and its (100) is the (110) face of its parent zincblende"], "other_endings": ["in the same DFT with Ba₂CaWO₆ ending in CaWO₄, Ba₂O at 2.0 Å, O at 2.3 Å, which ranks 0.16 J/m² behind: valence offset −2.20 eV, conduction offset −0.14 eV, dipole −1.69 eV and work of separation 1.10 J/m², with a bare ionisation energy of 6.46 eV for Ba₂CaWO₆ and O–Al nearest across (its joined cell's furthest atom, of O, moved 1.09 Å)", "in the same DFT with AlInP₂ ending in InP, AlP at 2.0 Å, which ranks 0.37 J/m² behind: valence offset −1.94 eV, conduction offset +0.12 eV, dipole −2.58 eV and work of separation 0.89 J/m², with a bare ionisation energy of 5.78 eV for AlInP₂ and O–In nearest across (its joined cell's furthest atom, of In, moved 0.88 Å)"], "bonding": "shortest distance across 1.78 Å (O–Al, the film's atom first); contacts within 1.17 times their covalent radii and 0.7 Å of both atoms' shortest: O–Al 2.9 per nm² at 1.78 Å, Ba–P 7.3 per nm² at 3.05–3.47 Å, Ba–Al 1.5 per nm² at 3.45 Å", "structure": {"cell_A": [[0.0, 5.688, 0.0], [-11.999, 0.0, 0.0], [0.0, 0.0, 53.76]], "symbols": "In P Al P In P Al P In P Al P In P Al P In P Al P In P Al P In P Al P In P Al P In P Al P In P Al P In P Al P In P Al P In P Al P In P Al P In P Al P Ca W O O O O O Ba Ba O Ca W O O O O O Ba Ba O Ca W O O O O O Ba Ba O Ca W O O O O O Ba Ba O Ca W O O O O O Ba Ba O Ca W O O O O O Ba Ba O Ca W O O O O O Ba Ba O Ca W O O O O O Ba Ba O Ca W O O O O O Ba Ba O Ca W O O O O O Ba Ba O", "substrate_atoms": 60, "positions_from_the_learned_potential_A": [[-8.01, 5.27, 7.49], [-6.0, 3.94, 6.91], [-6.0, 2.82, 9.0], [-8.0, 1.53, 9.05], [-8.0, 5.67, 11.09], [-6.0, 4.11, 11.04], [-6.0, 2.84, 13.06], [-8.0, 1.55, 13.06], [-8.0, 0.0, 15.05], [-6.0, 4.14, 15.05], [-6.0, 2.84, 17.05], [-8.0, 1.55, 17.05], [-8.0, 0.0, 19.05], [-6.0, 4.14, 19.05], [-5.97, 2.86, 21.1], [-7.97, 1.55, 21.04], [-7.91, 5.65, 23.04], [-5.96, 4.1, 23.15], [-6.12, 2.77, 25.19], [-8.1, 1.45, 25.06], [-4.01, 5.27, 7.49], [-2.0, 3.94, 6.91], [-2.0, 2.82, 9.0], [-4.0, 1.53, 9.05], [-4.0, 5.67, 11.09], [-2.0, 4.11, 11.04], [-2.0, 2.84, 13.06], [-4.0, 1.55, 13.06], [-4.0, 0.0, 15.05], [-2.0, 4.14, 15.05], [-2.0, 2.84, 17.05], [-4.0, 1.55, 17.05], [-4.0, 0.0, 19.05], [-2.0, 4.14, 19.05], [-2.02, 2.86, 21.1], [-4.0, 1.52, 21.08], [-4.0, 0.04, 23.19], [-2.02, 4.11, 23.15], [-1.88, 2.76, 25.17], [-4.0, 1.56, 25.15], [-0.01, 5.27, 7.49], [-10.0, 3.94, 6.91], [-10.0, 2.82, 9.0], [-0.0, 1.53, 9.05], [-12.0, 5.67, 11.09], [-10.0, 4.11, 11.04], [-10.0, 2.84, 13.06], [0.0, 1.55, 13.06], [0.0, 0.0, 15.05], [-10.0, 4.14, 15.05], [-10.0, 2.84, 17.05], [0.0, 1.55, 17.05], [0.0, 0.0, 19.05], [-10.0, 4.14, 19.05], [-9.99, 2.79, 20.96], [-0.02, 1.55, 21.04], [-0.07, 5.65, 23.04], [-9.99, 4.22, 22.82], [-9.99, 2.42, 24.23], [-11.89, 1.45, 25.07], [-6.96, 2.83, 46.85], [-9.96, 5.68, 46.43], [-8.67, 1.32, 46.69], [-5.25, 4.34, 46.68], [-8.6, 4.4, 46.61], [-5.32, 1.26, 46.63], [-9.97, 5.69, 44.62], [-9.96, 2.83, 44.64], [-6.96, 5.68, 44.66], [-6.95, 2.82, 44.44], [-9.96, 5.68, 42.39], [-6.96, 2.83, 42.5], [-5.8, 4.35, 42.48], [-8.12, 1.32, 42.48], [-5.42, 1.7, 42.45], [-8.5, 3.97, 42.48], [-6.97, 2.84, 40.53], [-6.96, 5.68, 40.36], [-9.96, 2.83, 40.34], [-9.95, 5.67, 40.17], [-6.96, 2.83, 38.23], [-9.96, 5.68, 38.23], [-8.68, 1.41, 38.23], [-5.24, 4.26, 38.24], [-8.53, 4.42, 38.22], [-5.4, 1.25, 38.25], [-9.97, 5.68, 36.3], [-9.96, 2.83, 36.13], [-6.96, 5.68, 36.11], [-6.95, 2.83, 35.93], [-9.96, 5.68, 34.0], [-6.96, 2.83, 34.0], [-5.68, 4.25, 34.0], [-8.24, 1.42, 34.0], [-5.53, 1.58, 33.99], [-8.39, 4.09, 34.01], [-7.0, 2.81, 32.07], [-6.97, 5.68, 31.93], [-9.94, 2.85, 31.88], [-10.04, 0.09, 31.6], [-6.98, 2.85, 29.83], [-9.97, 5.66, 29.63], [-8.75, 1.49, 29.58], [-5.27, 4.26, 29.96], [-8.45, 4.49, 29.84], [-5.44, 1.25, 29.79], [-9.79, 5.44, 27.79], [-10.02, 2.77, 27.67], [-6.84, 5.68, 27.65], [-6.38, 3.33, 26.85], [-0.96, 2.83, 46.85], [-3.96, 5.68, 46.43], [-2.68, 1.32, 46.69], [-11.25, 4.34, 46.68], [-2.6, 4.4, 46.61], [-11.32, 1.26, 46.63], [-3.97, 5.69, 44.62], [-3.96, 2.83, 44.64], [-0.96, 5.68, 44.66], [-0.96, 2.82, 44.44], [-3.96, 5.68, 42.39], [-0.96, 2.83, 42.5], [-11.8, 4.35, 42.48], [-2.13, 1.32, 42.48], [-11.42, 1.7, 42.45], [-2.5, 3.97, 42.48], [-0.97, 2.84, 40.53], [-0.96, 5.68, 40.36], [-3.96, 2.83, 40.34], [-3.95, 5.67, 40.17], [-0.96, 2.83, 38.23], [-3.96, 5.68, 38.23], [-2.68, 1.41, 38.23], [-11.24, 4.26, 38.24], [-2.53, 4.42, 38.22], [-11.39, 1.25, 38.25], [-3.97, 5.68, 36.3], [-3.96, 2.83, 36.13], [-0.96, 5.68, 36.11], [-0.95, 2.83, 35.93], [-3.96, 5.68, 34.0], [-0.96, 2.83, 34.0], [-11.68, 4.25, 34.0], [-2.24, 1.42, 34.0], [-11.53, 1.58, 33.99], [-2.4, 4.09, 34.01], [-0.94, 2.82, 32.05], [-0.95, 5.68, 31.92], [-3.96, 2.85, 31.96], [-3.96, 0.06, 31.77], [-0.97, 2.84, 29.81], [-3.98, 5.68, 29.85], [-2.67, 1.4, 29.79], [-11.21, 4.2, 29.7], [-2.52, 4.42, 29.89], [-11.45, 1.2, 29.42], [-4.0, 5.56, 27.99], [-4.0, 2.89, 27.93], [-1.31, 0.02, 27.59], [-1.63, 3.32, 26.83]], "relaxed_positions_A": [[-8.01, 5.27, 7.49], [-6.0, 3.94, 6.91], [-6.0, 2.82, 9.0], [-8.0, 1.53, 9.05], [-8.0, 5.67, 11.09], [-6.0, 4.11, 11.04], [-6.0, 2.84, 13.06], [-8.0, 1.55, 13.06], [-8.0, 0.0, 15.05], [-6.0, 4.14, 15.05], [-6.0, 2.84, 17.05], [-8.0, 1.55, 17.05], [-8.0, 0.0, 19.05], [-6.0, 4.14, 19.05], [-5.97, 2.86, 21.1], [-7.97, 1.54, 21.06], [-7.91, 5.65, 23.04], [-5.96, 4.1, 23.18], [-6.12, 2.75, 25.21], [-8.11, 1.43, 25.1], [-4.01, 5.27, 7.49], [-2.0, 3.94, 6.91], [-2.0, 2.82, 9.0], [-4.0, 1.53, 9.05], [-4.0, 5.67, 11.09], [-2.0, 4.11, 11.04], [-2.0, 2.84, 13.06], [-4.0, 1.55, 13.06], [-4.0, 0.0, 15.05], [-2.0, 4.14, 15.05], [-2.0, 2.84, 17.05], [-4.0, 1.55, 17.05], [-4.0, 0.0, 19.05], [-2.0, 4.14, 19.05], [-2.02, 2.86, 21.1], [-3.99, 1.52, 21.09], [-3.99, 0.04, 23.18], [-2.02, 4.1, 23.18], [-1.86, 2.74, 25.2], [-3.98, 1.54, 25.18], [-0.01, 5.27, 7.49], [-10.0, 3.94, 6.91], [-10.0, 2.82, 9.0], [-0.0, 1.53, 9.05], [-12.0, 5.67, 11.09], [-10.0, 4.11, 11.04], [-10.0, 2.84, 13.06], [0.0, 1.55, 13.06], [0.0, 0.0, 15.05], [-10.0, 4.14, 15.05], [-10.0, 2.84, 17.05], [0.0, 1.55, 17.05], [0.0, 0.0, 19.05], [-10.0, 4.14, 19.05], [-9.99, 2.8, 20.96], [-0.02, 1.55, 21.06], [-0.07, 5.64, 23.04], [-9.99, 4.21, 22.84], [-9.99, 2.39, 24.21], [-11.86, 1.42, 25.1], [-6.97, 2.84, 46.84], [-9.97, 5.68, 46.43], [-8.68, 1.32, 46.69], [-5.26, 4.35, 46.67], [-8.61, 4.4, 46.6], [-5.33, 1.27, 46.62], [-9.98, 5.69, 44.61], [-9.97, 2.84, 44.63], [-6.97, 5.68, 44.65], [-6.96, 2.83, 44.43], [-9.97, 5.68, 42.38], [-6.97, 2.84, 42.49], [-5.81, 4.36, 42.48], [-8.13, 1.32, 42.47], [-5.43, 1.7, 42.45], [-8.51, 3.98, 42.47], [-6.98, 2.85, 40.53], [-6.97, 5.68, 40.36], [-9.97, 2.84, 40.33], [-9.96, 5.68, 40.16], [-6.97, 2.84, 38.23], [-9.97, 5.68, 38.23], [-8.69, 1.41, 38.23], [-5.25, 4.27, 38.23], [-8.54, 4.43, 38.22], [-5.4, 1.25, 38.24], [-9.98, 5.69, 36.29], [-9.97, 2.84, 36.12], [-6.97, 5.68, 36.1], [-6.96, 2.83, 35.93], [-9.97, 5.68, 33.99], [-6.97, 2.84, 33.99], [-5.69, 4.26, 33.99], [-8.25, 1.43, 34.0], [-5.54, 1.58, 33.98], [-8.4, 4.1, 34.01], [-7.01, 2.82, 32.06], [-6.98, 5.68, 31.91], [-9.95, 2.85, 31.85], [-10.05, 0.09, 31.61], [-7.0, 2.86, 29.79], [-9.98, 5.67, 29.63], [-8.8, 1.53, 29.6], [-5.27, 4.26, 29.98], [-8.44, 4.53, 29.86], [-5.46, 1.26, 29.8], [-9.8, 5.44, 27.81], [-10.06, 2.78, 27.64], [-6.84, 5.68, 27.63], [-6.39, 3.3, 26.89], [-0.97, 2.84, 46.84], [-3.97, 5.68, 46.43], [-2.69, 1.32, 46.69], [-11.26, 4.35, 46.67], [-2.61, 4.4, 46.6], [-11.33, 1.27, 46.62], [-3.98, 5.69, 44.61], [-3.97, 2.84, 44.63], [-0.97, 5.68, 44.65], [-0.97, 2.83, 44.43], [-3.97, 5.68, 42.38], [-0.97, 2.84, 42.49], [-11.81, 4.36, 42.48], [-2.14, 1.32, 42.47], [-11.43, 1.7, 42.45], [-2.51, 3.98, 42.47], [-0.98, 2.85, 40.53], [-0.97, 5.68, 40.36], [-3.97, 2.84, 40.33], [-3.96, 5.68, 40.16], [-0.97, 2.84, 38.23], [-3.97, 5.68, 38.23], [-2.69, 1.41, 38.23], [-11.25, 4.27, 38.23], [-2.54, 4.43, 38.22], [-11.4, 1.25, 38.24], [-3.98, 5.69, 36.29], [-3.97, 2.84, 36.12], [-0.97, 5.68, 36.1], [-0.96, 2.83, 35.93], [-3.97, 5.68, 33.99], [-0.97, 2.84, 33.99], [-11.69, 4.26, 33.99], [-2.25, 1.43, 34.0], [-11.54, 1.58, 33.98], [-2.41, 4.1, 34.01], [-0.95, 2.83, 32.05], [-0.95, 5.69, 31.88], [-3.96, 2.85, 31.94], [-3.97, 0.06, 31.78], [-0.98, 2.85, 29.77], [-4.0, 5.69, 29.86], [-2.7, 1.42, 29.81], [-11.2, 4.18, 29.73], [-2.53, 4.44, 29.9], [-11.49, 1.18, 29.44], [-4.02, 5.56, 28.0], [-4.01, 2.89, 27.92], [-1.34, 0.03, 27.56], [-1.61, 3.29, 26.88]], "largest_force_eV_per_A": 0.014}, "notes_on_the_results": {"warnings": ["The crystals have begun to react or mix, and the values include that. These atoms have lost at least half of their shortest bonds to their own crystal, and are bonded to the other: 2 O of Ba₂CaWO₆ (from Ca to Al)."]}, "run_times": ["structure search with the learned potential PET-MAD and D3 (160 atoms): 492 s on 16 vCPUs (AMD EPYC).", "r²SCAN+rVV10 potentials and edges of a bulk crystal in our DFT code, 2 runs (4 to 10 atoms): 5 to 16 s each on 16 vCPUs (AMD EPYC, Intel Xeon).", "HSE06 band edges of a bulk crystal in our DFT code, 2 runs (4 to 10 atoms): 7 to 11 s each on 16 vCPUs (AMD EPYC).", "r²SCAN+rVV10 relaxation of a slab in our DFT code, 7 runs (60 to 160 atoms): 41 to 1,520 s each on 16 vCPUs (AMD EPYC, Intel Xeon).", "r²SCAN+rVV10 single point of a slab in our DFT code, 7 runs (60 to 160 atoms): 23 to 184 s each on 16 vCPUs (AMD EPYC)."]}